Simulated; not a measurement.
{"series": "Competing phases: Ruddlesden–Popper Caₙ₊₁TiₙO₃ₙ₊₁, stress-free", "what_changes": "n", "about": "These values are gathered from the members' own records, and the series may have further members that aren't given here. A pair of members is compared in the methods that have both. The methods disagree on it if two put it in opposite orders, each by more than any stated margin, and it's otherwise too close to tell if one is within that margin. Signs are counted likewise. A percentage is null where the mean size is within the margin. Agreement between methods doesn't show that they're right.", "quantities": [{"quantity": "its energy over the compounds into which it could split, in meV per formula unit", "methods_and_checks": ["DFT in VASP at 0 K, in small ordered cells, from structures that the learned potential PET-MAD proposed. Each functional has its own relaxations, but for HSE06, which is on the r²SCAN+rVV10 structures. For such cells it has no check against measurements."], "members": [{"member": "1", "r²SCAN+rVV10": 165.8, "PBEsol": 122.6, "LDA": 179.0, "HSE06": 91.2}, {"member": "2", "r²SCAN+rVV10": 139.4, "PBEsol": 87.0, "LDA": 148.8, "HSE06": 52.3}, {"member": "3", "note": "It has no value, as its own record explains."}, {"member": "4", "r²SCAN+rVV10": 134.8, "PBEsol": 82.0, "LDA": 145.1, "HSE06": 58.5}], "agreement": {"margin": 1.5, "all methods": {"on_each_member's_sign": {"agree": 3, "disagree": 0}, "on_each_pair's_order": {"agree": 2, "disagree": 1}}, "PBEsol against r²SCAN+rVV10": {"on_each_member's_sign": {"agree": 3, "disagree": 0}, "on_each_pair's_order": {"agree": 3, "disagree": 0}, "mean_difference": -49.5, "mean_absolute_difference_as_percent_of_the_mean_size": 33.7, "mean_absolute_difference_in_changes_between_members_as_percent_of_their_mean_size": 31.0}, "LDA against r²SCAN+rVV10": {"on_each_member's_sign": {"agree": 3, "disagree": 0}, "on_each_pair's_order": {"agree": 3, "disagree": 0}, "mean_difference": 11.0, "mean_absolute_difference_as_percent_of_the_mean_size": 7.5, "mean_absolute_difference_in_changes_between_members_as_percent_of_their_mean_size": 12.3}, "HSE06 against r²SCAN+rVV10": {"on_each_member's_sign": {"agree": 3, "disagree": 0}, "on_each_pair's_order": {"agree": 2, "disagree": 1}, "mean_difference": -79.3, "mean_absolute_difference_as_percent_of_the_mean_size": 54.1, "mean_absolute_difference_in_changes_between_members_as_percent_of_their_mean_size": 40.3}}}]}